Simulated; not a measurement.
{"series": "The size of Nb on a site of Si in crystals with a gap, at the charge +1", "what_changes": "the host", "about": "These values are gathered from the members' own records, and the series may have further members that aren't given here. A pair of members is compared in the methods that have both. The methods disagree on it if two put it in opposite orders, each by more than any stated margin, and it's otherwise too close to tell if one is within that margin. Signs are counted likewise. A percentage is null where the mean size is within the margin. Agreement between methods doesn't show that they're right.", "quantities": [{"quantity": "the relaxation volume with the Fermi level tied to the conduction band's edge, in Å³", "methods_and_checks": ["Plane-wave PAW DFT, from supercells' stresses, with each method on its own lattice. Against measurements, and as a share of their mean size, HSE06 missed the volumes of 12 dopants in Si, Ge, GaAs and diamond by 20% on average, the pressure shifts of 16 levels in Si, Ge, GaAs and InP by 19%, and the traceless dipoles of 6 defects in Si and diamond by 26%, with every clear sign right. Most of those levels' shifts are largely the band's own. No other host was checked, and so no oxide or nitride."], "members": [{"member": "3C-SiC", "HSE06": 6.7, "DD-r²SCAN": 7.0, "r²SCAN": 7.0}, {"member": "4H-SiC", "HSE06": 7.3, "DD-r²SCAN": 7.6, "r²SCAN": 7.6}, {"member": "SiGe ordered as zinc blende", "HSE06": -1.4, "DD-r²SCAN": -0.2, "r²SCAN": -0.3}, {"member": "silicon", "HSE06": -2.8, "DD-r²SCAN": -2.0, "r²SCAN": -2.1}, {"member": "α-quartz", "note": "This volume may depend on the supercell."}, {"member": "β-Si3N4", "HSE06": 11.2, "DD-r²SCAN": 11.2, "r²SCAN": 11.6}]}]}